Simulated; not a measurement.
{"material": "P-6m2 MoC(10-11) on P-3m1 Ge₂Sb₂Te₅(0001)", "family": "metals on semiconductors and insulators", "design": {"substrate": "Ge2Sb2Te5", "film": "MoC", "fit": 1}, "method": "One abrupt interface between two stoichiometric slabs in vacuum, at 0 K, with the film strained to the substrate. Indices are on the axes of each space group's standard setting. Each crystal was relaxed beforehand in r²SCAN+rVV10 in VASP. The learned potential PET-MAD ranked its faces and endings, and with D3 chose the arrangement, and but for magnetic metals and some other magnets set the film's thinning and inner displacements and each slab's far face, which DFT holds as they are. r²SCAN+rVV10 in our DFT code (PAW, 480 eV, dipole correction) relaxed up to 6 Å on each side of the interface, and the same atoms of each slab alone, for up to three pairs of endings. The values are those of the pair with the highest work of separation less the cost of its two cuts, which is the potential's less what the bare slabs gain in DFT. Band edges are those of the unstrained bulk crystals in HSE06, plus any spin–orbit shift from r²SCAN in VASP, lined up by the atoms' potentials in each slab's middle, and followed to the interface along any field there.", "check_against_measurements": {"summary": "The barriers were compared with published measurements on 249 pairs, whatever face was measured and with a pair's two barriers related by its measured gap, and were 0.45 eV off for electrons and 0.53 for holes (root mean square), with the largest misses on wide gaps. Their differences between two substrates under one metal beat predicting none, though for electrons only narrowly without the gaps of over 5 eV, but those between two metals on one substrate didn't: they were 0.44 eV off against 0.38, though 70% of those measured at 0.2 eV or more had the right sign. The works were compared with those of 62 pairs, mostly from liquid drops on ceramics or glass and then raised by 28% (the median by which the solid metals' calculated surface energies exceed their liquids' measured surface tensions), and were 0.76 J/m² too high on average, most of all on nitrides, SiC and diamond, and their differences were worse than predicting none (1.04 against 0.54 J/m²). The dipole is unchecked. Where two metals' barriers were calculated to differ by 0.65 eV or more, the measured difference was typically a third of that, so a ranking of metals is the calculation's, and may not hold in real contacts. The 25 electron barriers that were calculated at 0.6 eV or less, with 1.5 eV or more for holes, were 0.5 eV too low on average. About a fifth of the library was added after this comparison: most of its magnets, ordered alloys and semimetals, every crystal of over 24 atoms, and those with Pr, Nd or a noble gas. Eleven electron barriers with those metals, seven of them Cr's, were then 0.77 eV off, or 0.43 without Cr on BN, which was 2.2 eV too low. Three more were stopped unfinished.", "properties": {"electron barrier": {"bar": "missed, with an error in a change of substrate of 0.63 eV, against a bar of 0.40 and 1.31 for predicting no change", "least_change_taken_as_resolved": "0.65 eV"}, "hole barrier": {"bar": "missed, with an error in a change of substrate of 0.80 eV, against a bar of 0.40 and 1.71 for predicting no change", "least_change_taken_as_resolved": "0.8 eV"}}, "failed": {"a barrier's change between two metals on one substrate": "an error of 0.44 eV, against a bar of 0.40 and 0.38 for predicting no change", "work of separation": "an error in a change of 1.04 J/m², against a bar of 0.45 and 0.54 for predicting no change"}}, "known_limit": "Against measurements of liquid metals on crystals with a gap, this method's works of separation did worse than predicting no change. They are those of ideal, clean faces, and can be many times the measured ones, above all on diamond, SiC and nitrides.", "warnings": ["Spin–orbit coupling may close or invert Ge₂Sb₂Te₅'s gap, which these edges don't allow for, so they may be out by a few tenths of an eV.", "Ge₂Sb₂Te₅ is a small ordered cell, which stands for a crystal whose mixed atoms are usually disordered. Its gap and band edges may differ from a random one's by a few tenths of an eV.", "Nothing tests how far the two crystals would react in time, or whether this interface could be grown. Other faces, endings or oxygen contents can give very different values."], "caution": "Some of these results are doubtful; see the notes after them.", "substrate": {"formula": "Ge2Sb2Te5", "space_group": "P-3m1", "lattice_lengths_A": [4.243, 4.243, 17.33], "face": "(0001)", "cells_in_the_ending": 1, "outer_planes_before_relaxing": "Te, Sb at 1.7 Å", "on_the_relaxed_bare_face": "each element's outermost atom lies at a depth of 0.0 Å for Te, 1.7 Å for Sb and 5.4 Å for Ge", "hse06_gap_eV": 0.33, "r2scan_rvv10_gap_without_spin_orbit_coupling_eV": 0.37, "spin_orbit_coupling_included": true, "bare_ionisation_energy_eV": 4.7, "bare_electron_affinity_eV": 4.36}, "film": {"formula": "MoC", "space_group": "P-6m2", "lattice_lengths_A": [2.909, 2.909, 2.82], "face": "(10-11)", "cells_in_the_ending": 1, "outer_planes_before_relaxing": "Mo, C at 0.3 Å, Mo at 1.9 Å, C at 2.2 Å", "on_the_relaxed_bare_face": "each element's outermost atom lies at a depth of 0.0 Å for Mo and 0.2 Å for C", "note": "The lattice lengths are the unstrained crystal's, and the bare levels the strained film's.", "bare_work_function_eV": 4.06}, "fit": "6 cells of MoC(10-11) on 4 of Ge₂Sb₂Te₅(0001), with [10-1-2] along [1-100], in 62.4 Å² and 156 atoms; the film is strained by −2.8% and −2.8% in the plane and +2.2% along its normal", "values": {"electron_barrier_eV": -0.13, "hole_barrier_eV": 0.46, "work_of_separation_J_per_m2": 1.27, "shortest_distance_across_A": 2.75, "interface_dipole_eV": -0.18}, "standard_errors": {"electron_barrier_eV": 0.2, "hole_barrier_eV": 0.2, "interface_dipole_eV": 0.2}, "definitions": {"electron_barrier_eV": "The substrate's conduction edge less the Fermi level.", "hole_barrier_eV": "The Fermi level less the substrate's valence edge.", "work_of_separation_J_per_m2": "The energy to part the interface into two relaxed slabs, with the film still strained.", "shortest_distance_across_A": "The shortest distance between an atom of the substrate and one of the film.", "interface_dipole_eV": "How far joining raises the film's levels against the substrate's, from where a common vacuum level puts them.", "standard_errors": "Rough allowances for tied endings, a field in a slab, charge in r²SCAN's bands or a semimetal's gap on the k-mesh. They aren't statistical, and leave out the method's own error."}, "search": ["the learned potential PET-MAD, with D3's dispersion, relaxed 32 placings, and has a work of separation of 1.47 J/m² for this one", "Ge₂Sb₂Te₅ ends, before relaxing and in one cell of its face, in Te, Sb at 1.7 Å", "MoC ends, before relaxing and in one cell of its face, in Mo, C at 0.3 Å, Mo at 1.9 Å, C at 2.2 Å"], "other_endings": [], "bonding": "shortest distance across 2.75 Å (Mo–Te, the film's atom first); contacts within 1.17 times their covalent radii and 0.7 Å of both atoms' shortest: Mo–Te 9.6 per nm² at 2.75–3.03 Å", "structure": {"cell_A": [[0.0, 7.35, 0.0], [-8.487, 0.0, 0.0], [0.0, 0.0, 60.48]], "symbols": "Te Sb Te Ge Te Ge Te Sb Te Te Sb Te Ge Te Ge Te Sb Te Te Sb Te Ge Te Ge Te Sb Te Te Sb Te Ge Te Ge Te Sb Te Te Sb Te Ge Te Ge Te Sb Te Te Sb Te Ge Te Ge Te Sb Te Te Sb Te Ge Te Ge Te Sb Te Te Sb Te Ge Te Ge Te Sb Te C Mo C Mo C Mo C Mo C Mo C Mo C Mo C Mo C Mo C Mo C Mo C Mo C Mo C Mo C Mo C Mo C Mo C Mo C Mo C Mo C Mo C Mo C Mo C Mo C Mo C Mo C Mo C Mo C Mo C Mo C Mo C Mo C Mo C Mo C Mo C Mo C Mo C Mo C Mo C Mo C Mo C Mo", "substrate_atoms": 72, "positions_from_the_learned_potential_A": [[-2.12, 1.23, 7.33], [-4.24, 0.0, 9.03], [-4.24, 2.45, 11.05], [-2.12, 1.22, 12.71], [-4.24, -0.0, 14.43], [-4.24, 2.45, 16.15], [-2.12, 1.22, 17.81], [-4.24, -0.0, 19.83], [-4.24, 2.45, 21.54], [-2.12, 1.22, 24.65], [-4.24, -0.0, 26.35], [-4.24, 2.45, 28.38], [-2.12, 1.22, 30.04], [-4.24, -0.0, 31.76], [-4.24, 2.45, 33.48], [-2.1, 1.27, 35.17], [-4.19, 0.01, 37.12], [-4.29, 2.5, 38.82], [-4.24, 4.9, 7.33], [-6.36, 3.68, 9.03], [-6.36, 6.13, 11.05], [-4.24, 4.9, 12.71], [-6.36, 3.67, 14.43], [-6.36, 6.12, 16.15], [-4.24, 4.9, 17.81], [-6.36, 3.67, 19.83], [-6.36, 6.12, 21.54], [-4.24, 4.9, 24.65], [-6.36, 3.67, 26.35], [-6.36, 6.12, 28.38], [-4.24, 4.9, 30.04], [-6.36, 3.67, 31.76], [-6.36, 6.12, 33.48], [-4.28, 4.85, 35.28], [-6.43, 3.68, 37.12], [-6.32, 6.17, 38.82], [-6.36, 1.23, 7.33], [-8.48, 0.0, 9.03], [-8.48, 2.45, 11.05], [-6.36, 1.22, 12.71], [0.0, 0.0, 14.43], [0.0, 2.45, 16.15], [-6.36, 1.22, 17.81], [0.0, 0.0, 19.83], [0.0, 2.45, 21.54], [-6.36, 1.22, 24.65], [0.0, 0.0, 26.35], [0.0, 2.45, 28.38], [-6.36, 1.22, 30.04], [0.0, 0.0, 31.76], [0.0, 2.45, 33.48], [-6.33, 1.17, 35.28], [-0.03, 0.05, 37.14], [-0.15, 2.35, 39.08], [-8.48, 4.9, 7.33], [-2.12, 3.68, 9.03], [-2.12, 6.13, 11.05], [0.0, 4.9, 12.71], [-2.12, 3.67, 14.43], [-2.12, 6.12, 16.15], [0.0, 4.9, 17.81], [-2.12, 3.67, 19.83], [-2.12, 6.12, 21.54], [0.0, 4.9, 24.65], [-2.12, 3.67, 26.35], [-2.12, 6.12, 28.38], [0.0, 4.9, 30.04], [-2.12, 3.67, 31.76], [-2.12, 6.12, 33.48], [-0.03, 4.95, 35.17], [-2.11, 3.72, 37.14], [-1.97, 6.01, 39.08], [-3.18, 1.71, 53.15], [-1.77, 0.19, 52.9], [-3.18, 7.02, 51.3], [-3.19, 1.78, 51.02], [-1.77, 1.3, 49.41], [-3.18, 7.09, 49.1], [-1.77, 6.63, 47.51], [-1.77, 1.38, 47.2], [-3.18, 0.91, 45.61], [-1.77, 6.69, 45.29], [-1.76, 2.55, 43.68], [-3.18, 0.98, 43.37], [-1.77, 0.51, 41.85], [-0.35, 6.28, 41.48], [-4.6, 5.38, 53.15], [-3.18, 3.86, 52.9], [-4.6, 3.35, 51.3], [-4.6, 5.45, 51.02], [-3.19, 4.97, 49.41], [-4.6, 3.41, 49.1], [-3.18, 2.95, 47.51], [-3.18, 5.05, 47.2], [-4.6, 4.59, 45.61], [-3.18, 3.02, 45.3], [-3.18, 6.23, 43.7], [-4.6, 4.65, 43.37], [-3.18, 4.17, 41.83], [-1.77, 2.6, 41.48], [-6.01, 1.71, 53.15], [-4.6, 0.19, 52.9], [-6.01, 7.02, 51.3], [-6.01, 1.78, 51.02], [-4.6, 1.3, 49.41], [-6.01, 7.09, 49.1], [-4.6, 6.63, 47.51], [-4.6, 1.38, 47.2], [-6.01, 0.91, 45.61], [-4.6, 6.69, 45.3], [-4.6, 2.56, 43.72], [-6.01, 0.97, 43.37], [-4.6, 0.5, 41.83], [-3.2, 6.29, 41.51], [-7.43, 5.38, 53.15], [-6.01, 3.86, 52.9], [-7.43, 3.35, 51.3], [-7.43, 5.45, 51.02], [-6.01, 4.97, 49.41], [-7.43, 3.41, 49.1], [-6.01, 2.95, 47.51], [-6.01, 5.05, 47.2], [-7.43, 4.58, 45.61], [-6.01, 3.02, 45.3], [-6.01, 6.23, 43.72], [-7.43, 4.65, 43.37], [-6.01, 4.18, 41.83], [-4.59, 2.6, 41.51], [-0.36, 1.71, 53.15], [-7.42, 0.19, 52.9], [-0.36, 7.02, 51.3], [-0.36, 1.78, 51.02], [-7.43, 1.3, 49.41], [-0.36, 7.09, 49.1], [-7.43, 6.63, 47.51], [-7.43, 1.38, 47.2], [-0.36, 0.91, 45.6], [-7.43, 6.69, 45.29], [-7.43, 2.55, 43.7], [-0.35, 0.97, 43.36], [-7.43, 0.5, 41.83], [-6.02, 6.28, 41.51], [-1.77, 5.38, 53.15], [-0.35, 3.86, 52.9], [-1.77, 3.35, 51.3], [-1.77, 5.45, 51.02], [-0.36, 4.97, 49.41], [-1.77, 3.41, 49.1], [-0.36, 2.95, 47.51], [-0.36, 5.05, 47.2], [-1.77, 4.59, 45.6], [-0.35, 3.02, 45.29], [-0.36, 6.23, 43.68], [-1.77, 4.65, 43.36], [-0.35, 4.18, 41.85], [-7.4, 2.61, 41.51]], "relaxed_positions_A": [[-2.12, 1.23, 7.33], [-4.24, 0.0, 9.03], [-4.24, 2.45, 11.05], [-2.12, 1.22, 12.71], [-4.24, 0.0, 14.43], [-4.24, 2.45, 16.15], [-2.12, 1.22, 17.81], [-4.24, 0.0, 19.83], [-4.24, 2.45, 21.54], [-2.12, 1.22, 24.65], [-4.24, 0.0, 26.35], [-4.24, 2.45, 28.38], [-2.12, 1.22, 30.04], [-4.24, 0.0, 31.76], [-4.24, 2.45, 33.48], [-2.1, 1.25, 35.12], [-4.2, 0.01, 37.11], [-4.29, 2.45, 38.82], [-4.24, 4.9, 7.33], [-6.36, 3.68, 9.03], [-6.36, 6.13, 11.05], [-4.24, 4.9, 12.71], [-6.36, 3.67, 14.43], [-6.36, 6.12, 16.15], [-4.24, 4.9, 17.81], [-6.36, 3.67, 19.83], [-6.36, 6.12, 21.54], [-4.24, 4.9, 24.65], [-6.36, 3.67, 26.35], [-6.36, 6.12, 28.38], [-4.24, 4.9, 30.04], [-6.36, 3.67, 31.76], [-6.36, 6.12, 33.48], [-4.24, 4.87, 35.2], [-6.41, 3.69, 37.11], [-6.32, 6.12, 38.82], [-6.36, 1.23, 7.33], [-8.48, 0.0, 9.03], [-8.48, 2.45, 11.05], [-6.36, 1.22, 12.71], [0.0, 0.0, 14.43], [0.0, 2.45, 16.15], [-6.36, 1.22, 17.81], [0.0, 0.0, 19.83], [0.0, 2.45, 21.54], [-6.36, 1.22, 24.65], [0.0, 0.0, 26.35], [0.0, 2.45, 28.38], [-6.36, 1.22, 30.04], [0.0, 0.0, 31.76], [0.0, 2.45, 33.48], [-6.37, 1.2, 35.2], [0.01, 0.06, 37.15], [-0.1, 2.37, 39.04], [-8.48, 4.9, 7.33], [-2.12, 3.68, 9.03], [-2.12, 6.13, 11.05], [0.0, 4.9, 12.71], [-2.12, 3.67, 14.43], [-2.12, 6.12, 16.15], [0.0, 4.9, 17.81], [-2.12, 3.67, 19.83], [-2.12, 6.12, 21.54], [0.0, 4.9, 24.65], [-2.12, 3.67, 26.35], [-2.12, 6.12, 28.38], [0.0, 4.9, 30.04], [-2.12, 3.67, 31.76], [-2.12, 6.12, 33.48], [-0.02, 4.93, 35.12], [-2.13, 3.74, 37.15], [-2.02, 6.04, 39.04], [-3.18, 1.73, 53.2], [-1.77, 0.21, 52.94], [-3.18, 7.05, 51.35], [-3.19, 1.8, 51.06], [-1.77, 1.32, 49.45], [-3.18, 7.11, 49.15], [-1.77, 6.65, 47.56], [-1.77, 1.4, 47.24], [-3.18, 0.92, 45.64], [-1.77, 6.7, 45.34], [-1.77, 2.55, 43.72], [-3.18, 0.98, 43.44], [-1.77, 0.5, 41.87], [-0.35, 6.27, 41.56], [-4.6, 5.41, 53.2], [-3.18, 3.88, 52.94], [-4.6, 3.37, 51.35], [-4.6, 5.47, 51.06], [-3.19, 4.99, 49.45], [-4.6, 3.44, 49.15], [-3.18, 2.97, 47.56], [-3.18, 5.08, 47.24], [-4.6, 4.59, 45.65], [-3.18, 3.03, 45.34], [-3.18, 6.23, 43.74], [-4.6, 4.65, 43.43], [-3.19, 4.17, 41.87], [-1.78, 2.6, 41.56], [-6.01, 1.73, 53.2], [-4.6, 0.21, 52.94], [-6.01, 7.05, 51.35], [-6.01, 1.8, 51.06], [-4.6, 1.32, 49.45], [-6.01, 7.11, 49.15], [-4.6, 6.65, 47.56], [-4.6, 1.4, 47.24], [-6.01, 0.92, 45.65], [-4.6, 6.7, 45.34], [-4.6, 2.56, 43.75], [-6.01, 0.98, 43.43], [-4.6, 0.49, 41.86], [-3.2, 6.28, 41.57], [-7.43, 5.41, 53.2], [-6.01, 3.88, 52.94], [-7.43, 3.37, 51.35], [-7.43, 5.47, 51.06], [-6.01, 4.99, 49.45], [-7.43, 3.44, 49.15], [-6.01, 2.97, 47.56], [-6.01, 5.08, 47.24], [-7.43, 4.59, 45.64], [-6.01, 3.03, 45.34], [-6.01, 6.23, 43.75], [-7.43, 4.65, 43.44], [-6.01, 4.17, 41.86], [-4.59, 2.6, 41.56], [-0.36, 1.73, 53.2], [-7.42, 0.21, 52.94], [-0.36, 7.05, 51.35], [-0.36, 1.8, 51.06], [-7.43, 1.32, 49.45], [-0.36, 7.11, 49.15], [-7.43, 6.65, 47.56], [-7.43, 1.4, 47.24], [-0.36, 0.92, 45.64], [-7.43, 6.7, 45.34], [-7.43, 2.55, 43.74], [-0.35, 0.97, 43.43], [-7.42, 0.49, 41.87], [-6.02, 6.28, 41.56], [-1.77, 5.41, 53.2], [-0.35, 3.88, 52.94], [-1.77, 3.37, 51.35], [-1.77, 5.47, 51.06], [-0.36, 4.99, 49.45], [-1.77, 3.44, 49.15], [-0.35, 2.97, 47.56], [-0.35, 5.08, 47.24], [-1.77, 4.59, 45.64], [-0.35, 3.03, 45.34], [-0.36, 6.23, 43.72], [-1.77, 4.65, 43.43], [-0.35, 4.18, 41.87], [-7.41, 2.61, 41.57]], "largest_force_eV_per_A": 0.042}, "notes_on_the_results": {"warnings": ["The Fermi level has reached r²SCAN's own conduction band, whose carriers hold it back, so the barriers are less sure. The edges are read just behind the relaxed atoms.", "A negative barrier's size isn't reliable, since the edges were corrected after the charge had settled, and the k-mesh misses the band's extremum. It means that there is little or no barrier, and that the other is about the gap."]}, "run_times": ["structure search with the learned potential PET-MAD and D3 (156 atoms): 188 s on 16 vCPUs (Intel Xeon).", "r²SCAN+rVV10 potentials and edges of a bulk crystal in our DFT code (9 atoms): 9 s on 16 vCPUs (AMD EPYC).", "HSE06 band edges of a bulk crystal in our DFT code (9 atoms): 17 s on 16 vCPUs (AMD EPYC).", "r²SCAN+rVV10 relaxation of a slab in our DFT code, 3 runs (72 to 156 atoms): 55 to 469 s each on 16 vCPUs (AMD EPYC, Intel Xeon).", "r²SCAN+rVV10 single point of a slab in our DFT code, 3 runs (72 to 156 atoms): 54 to 703 s each on 16 vCPUs (Intel Xeon)."]}